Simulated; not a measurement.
{"property": "nucleation of a metal on a surface: a small cluster, flat against heaped", "metal": "Bi", "atoms": 2, "substrate": "bare cubic TaN(100), distorted", "series": ["Bi clusters on bare cubic TaN(100), distorted, by the number of atoms", "Clusters of 2 atoms on bare cubic TaN(100), distorted, by the metal", "Clusters of 2 Bi atoms, by the substrate"], "slab": "The slab was cut from the bulk crystal, with 3 atomic layers. The lowest is held at the bulk's places. Its cell has 96 atoms. Real cubic TaN has vacancies. This perfect, thin slab distorts, which in r²SCAN+rVV10 lifts one top N in four and lowers the energy by about 0.17 eV for each top Ta. That pattern is this cell's, not a measured one, and another functional or an adsorbate can change it. ", "method": "Plane-wave PAW DFT, with a dipole correction, a 3×3 k-mesh and 0.15 eV of Gaussian smearing, from which the energies are extrapolated to none. PBEsol (cutoff 510 eV) chose the structures. r²SCAN+rVV10 (510 eV) and RPBE (510 eV) relaxed those again wherever they give a value, with no wider search. All are on r²SCAN+rVV10's lattice. In the DFT code each final energy had a search for lower electronic states with collinear spins, which doesn't try every magnetic order. There is no spin–orbit, zero-point or thermal term, and no vibrations were calculated. The free atom is in each method's lowest state, which needn't be the real atom's.", "search": "The learned potentials PET-MAD-S v1.6.0 and PET-OMat-S v1.0.0 (with D3) and a third one relaxed 350 random, grown and altered starts, and any that split or came within 4.3 Å of its periodic image was dropped. PBEsol at 450 eV on a 2×2 k-mesh shifted off Γ began to relax 10 of their low structures, and went on with 4, of which 2 had the full settings. A potential also chose some of the relaxations' steps, but every structure here ends on DFT's own forces (at most 0.06 eV/Å, or 0.08 in the other relaxed methods). In RPBE the lone adatom is a lower one, at another site or spin than the one that is printed, from a separate search for its diffusion in the same cell. The clusters had no such search, so that is left out of the agreement on the binding's sign.", "definitions": "A cluster is heaped if an atom sits on top of others, or stands over 1.2 Å above one and clearly further from the slab, so an upright one counts. Any other is called flat, and can be tilted, puckered or even three-dimensional. Either may be a saddle. One under which a bond of the slab has parted counts apart, as reacted. Reactions, alloying and defects weren't searched for. But for their difference, the energies are of the lower of flat and heaped, and a positive binding is a gain.", "known_errors": "This method missed our own marks against measurements. In r²SCAN+rVV10, dimers' binding on metals had a median error of 47% (0.09 eV; always guessing the measured median gives 34%), too strong in 6 of 14, with the right sign in 10 of 11 changes over 0.1 eV. Lone atoms' binding, nearly all on metals, had a median error of 26% (0.53 eV; always guessing the measured median gives 15%), too strong in 21 of 26, with the right sign in 48 of 62 changes over 0.1 eV. Whether the flat cluster of six is the lower gave the observed wetting in 50 of 59 pairs, and wrongly said 'wets' in 9 and 'does not wet' in 0, while guessing that metals alone are wetted gets 50. No nitride, silica or passivated face was among these. A search of twice the effort from another seed, on 25 random pairs of this sort, ended over 0.1 eV lower for 8 of 129 structures and as much higher for 1 (by at most 1.2 eV, or 11% of that one's binding against free atoms). It found 6 forms that the first hadn't, and missed 3. With a denser mesh (and a metal one layer thicker) or a wider sheet, the binding per atom of 12 clusters of four against free atoms moved by at most 0.09 eV (2%). Heaped less flat moved by at most 0.11 eV (10% of its mean size), but for one case whose new search missed the lowest heap, by 2.0 eV.", "doubts": ["Some of these results are doubtful; see the notes after them."], "energies_eV": {"binding per atom, against lone adatoms": {"PBEsol": 0.21, "r²SCAN+rVV10": 0.29, "RPBE": 0.28}, "binding of the last atom, against a lone adatom": {"PBEsol": 0.42, "r²SCAN+rVV10": 0.57, "RPBE": 0.57}, "binding per atom, against free atoms": {"PBEsol": 3.17, "r²SCAN+rVV10": 2.98, "RPBE": 2.39}}, "agreement_on_the_sign": {"binding per atom, against lone adatoms": "all 2 methods agree"}, "forms_not_found": {"heaped": "Of the heaped structures that PBEsol followed, 2 became flat."}, "structures_in_PBEsol": {"surface_cell_ang": [[12.41, 0.0], [0.0, 12.41]], "flat": {"shape": "a line", "raised_atoms": 0, "distances_between_neighbours_ang": [3.01], "each_atom's_nearest_in_the_slab_ang": ["Ta 3.01, Ta 3.03, N 3.11, N 3.11", "Ta 3.01, Ta 3.03, N 3.11, N 3.11"], "heights_over_the_clean_slab's_highest_atom_but_H_ang": [2.3, 2.3], "largest_move_of_a_slab_atom_but_H_ang": 0.21, "bader_charge_e": -0.53, "atoms'_Hirshfeld_moments_muB": [0.0, 0.0], "moment_of_the_cell_muB": 0.0, "work_function_eV": 4.06, "binding_within_the_cluster_lifted_off_and_frozen_eV": 2.4, "binding_of_that_frozen_cluster_to_the_slab_eV": 3.95, "distance_to_its_periodic_image_ang": 9.4, "atoms_from_its_middle_ang": ["Bi 0.00 -1.51 0.00", "Bi 0.00 1.51 0.00"], "nearest_slab_atoms_ang": ["Ta 1.55 1.61 -2.58", "Ta 1.56 -1.61 -2.58", "Ta -1.60 -1.50 -2.57", "Ta -1.60 1.50 -2.57", "N -0.04 -3.18 -2.61", "N -0.04 3.19 -2.61", "N 0.01 0.00 -2.73"]}}, "lone_adatom": {"binding_against_the_free_atom_eV": {"PBEsol": 2.97, "r²SCAN+rVV10": 2.7, "RPBE": 2.11}, "in_PBEsol": {"each_atom's_nearest_in_the_slab_ang": ["N 2.38"], "heights_over_the_clean_slab's_highest_atom_but_H_ang": [1.97], "largest_move_of_a_slab_atom_but_H_ang": 0.2, "bader_charge_e": -0.17, "atoms'_Hirshfeld_moments_muB": [0.0], "moment_of_the_cell_muB": 0.0, "work_function_eV": 3.55}}, "free_atom's_unpaired_electrons": {"PBEsol": 3.0, "r²SCAN+rVV10": 3.0, "RPBE": 3.0}, "clean_slab_in_PBEsol": {"work_function_eV": 3.39}, "notes_on_the_results": {"doubts": ["The clean slab is magnetic in r²SCAN+rVV10, which may be an artefact, and the energies there include whatever of that magnetism the metal quenches."]}, "run_times": ["relaxations with a learned potential, and not DFT, 4 runs (97 to 98 atoms): 1 to 17 s each on one shared H100.", "search for a cluster's structures on the learned potential PET-MAD-S v1.6.0, 2 runs (97 to 98 atoms): 190 to 272 s each on 8 vCPUs (AMD EPYC, Intel Xeon).", "search for a cluster's structures on the learned potential PET-OMat-S v1.0.0, 2 runs (97 to 98 atoms): 153 to 299 s each on 8 vCPUs (Intel Xeon).", "PBEsol points of a first look at a cluster, in the DFT code, 7 runs (97 to 98 atoms): 132 to 378 s each on 8 vCPUs (AMD EPYC, Intel Xeon).", "PBEsol points of a first look at a cluster (first steps chosen on PET-MAD-S v1.6.0, corrected to them), in the DFT code, 6 runs (97 to 98 atoms): 126 to 292 s each on 8 vCPUs (AMD EPYC, AMD EPYC 9755, Intel Xeon).", "PBEsol points of a first look at a cluster (first steps chosen on PET-OMat-S v1.0.0, corrected to them), in the DFT code, 5 runs (97 to 98 atoms): 115 to 432 s each on 8 vCPUs (AMD EPYC, Intel Xeon).", "PBEsol points that relax a cluster (first steps chosen on PET-MAD-S v1.6.0, corrected to them), in the DFT code, 5 runs (97 to 98 atoms): 459 to 1,483 s each on 8 vCPUs (AMD EPYC, Intel Xeon).", "PBEsol points that relax a cluster, with the search for lower states (first steps chosen on PET-MAD-S v1.6.0, corrected to them), in the DFT code, 3 runs (97 to 98 atoms): 444 to 1,058 s each on 32 vCPUs (AMD EPYC, Intel Xeon).", "r²SCAN+rVV10 points that relax a cluster, with the search for lower states (first steps chosen on PET-MAD-S v1.6.0, corrected to them), in the DFT code, 2 runs (97 to 98 atoms): 5,282 to 5,326 s each on 32 vCPUs (AMD EPYC 9755, Intel Xeon).", "RPBE points that relax a cluster, with the search for lower states (first steps chosen on PET-MAD-S v1.6.0, corrected to them), in the DFT code, 2 runs (97 to 98 atoms): 4,353 to 4,656 s each on 32 vCPUs (AMD EPYC 9755, Intel Xeon).", "PBEsol single points of a cluster lifted off its slab, with the search for lower states, in the DFT code (2 atoms): 23 s on 8 vCPUs (AMD EPYC 9755).", "r²SCAN+rVV10 relaxation of a clean slab (96 atoms): 7,899 s on 16 vCPUs (AMD EPYC).", "PBEsol relaxation of a clean slab, 2 runs (96 atoms): 656 to 846 s each on 16 vCPUs (AMD EPYC).", "test of whether clusters break a slab's bonds, on the learned potential PET-MAD-S v1.6.0 (100 atoms): 227 s on 4 vCPUs (AMD EPYC).", "test of whether clusters break a slab's bonds, on the learned potential PET-OMat-S v1.0.0 (100 atoms): 203 s on 4 vCPUs (AMD EPYC).", "drawing of a cluster's random starts, 14 runs (97 to 102 atoms): 2 to 3 s each on 4 vCPUs (AMD EPYC, Intel Xeon).", "PBEsol points that relax a cluster (first steps chosen on PET-OMat-S v1.0.0, corrected to them), in the DFT code (97 atoms): 376 s on 8 vCPUs (Intel Xeon).", "r²SCAN+rVV10 points that relax a cluster, with the search for lower states, in the DFT code (97 atoms): 3,174 s on 32 vCPUs (AMD EPYC 9755).", "RPBE relaxation of a clean slab, 2 runs (96 atoms): 694 to 1,090 s each on 16 vCPUs (AMD EPYC).", "PBEsol single point of a clean slab, with the search for lower states, in the DFT code (96 atoms): 674 s on 16 vCPUs (AMD EPYC).", "PBEsol states of a free atom in the DFT code (1 atoms): 16 s on 8 vCPUs (AMD EPYC).", "r²SCAN+rVV10 single point of a clean slab, with the search for lower states, in the DFT code (96 atoms): 1,190 s on 32 vCPUs (AMD EPYC).", "r²SCAN+rVV10 states of a free atom in the DFT code (1 atoms): 66 s on 8 vCPUs (AMD EPYC).", "RPBE single point of a clean slab, with the search for lower states, in the DFT code (96 atoms): 895 s on 16 vCPUs (AMD EPYC).", "RPBE states of a free atom in the DFT code (1 atoms): 24 s on 8 vCPUs (AMD EPYC)."]}